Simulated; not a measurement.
{"material": "Cmce Ga(100) on Fm-3m PbSe(111)", "family": "metals on semiconductors and insulators", "design": {"substrate": "PbSe", "film": "Ga", "fit": 1}, "method": "One abrupt interface between two stoichiometric slabs in vacuum, at 0 K, with the film strained to the substrate. Indices are on the axes of each space group's standard setting. Each crystal was relaxed beforehand in r²SCAN+rVV10 in VASP. The learned potential PET-MAD ranked its faces and endings, and with D3 chose the arrangement, and but for magnetic metals and some other magnets set the film's thinning and inner displacements and each slab's far face, which DFT holds as they are. r²SCAN+rVV10 in our DFT code (PAW, 480 eV, dipole correction) relaxed up to 6 Å on each side of the interface, and the same atoms of each slab alone, for up to three pairs of endings. The values are those of the pair with the highest work of separation less the cost of its two cuts, which is the potential's less what the bare slabs gain in DFT. Band edges are those of the unstrained bulk crystals in HSE06, plus any spin–orbit shift, lined up by the atoms' potentials in each slab's middle, and followed to the interface along any field there. The spin–orbit shifts of PbSe are HSE06's own, on that build. They're how far the whole zone's edges move, against the mean potential, when the coupling is turned on.", "check_against_measurements": {"summary": "The barriers were compared with published measurements on 249 pairs, whatever face was measured and with a pair's two barriers related by its measured gap, and were 0.45 eV off for electrons and 0.53 for holes (root mean square), with the largest misses on wide gaps. Their differences between two substrates under one metal beat predicting none, though for electrons only narrowly without the gaps of over 5 eV, but those between two metals on one substrate didn't: they were 0.44 eV off against 0.38, though 70% of those measured at 0.2 eV or more had the right sign. The works were compared with those of 62 pairs, mostly from liquid drops on ceramics or glass and then raised by 28% (the median by which the solid metals' calculated surface energies exceed their liquids' measured surface tensions), and were 0.76 J/m² too high on average, most of all on nitrides, SiC and diamond, and their differences were worse than predicting none (1.04 against 0.54 J/m²). The dipole is unchecked. Where two metals' barriers were calculated to differ by 0.65 eV or more, the measured difference was typically a third of that, so a ranking of metals is the calculation's, and may not hold in real contacts. The 25 electron barriers that were calculated at 0.6 eV or less, with 1.5 eV or more for holes, were 0.5 eV too low on average. About a fifth of the library was added after this comparison: most of its magnets, ordered alloys and semimetals, every crystal of over 24 atoms, and those with Pr, Nd or a noble gas. Eleven electron barriers with those metals, seven of them Cr's, were then 0.77 eV off, or 0.43 without Cr on BN, which was 2.2 eV too low. Three more were stopped unfinished.", "properties": {"electron barrier": {"bar": "missed, with an error in a change of substrate of 0.63 eV, against a bar of 0.40 and 1.31 for predicting no change", "least_change_taken_as_resolved": "0.65 eV"}, "hole barrier": {"bar": "missed, with an error in a change of substrate of 0.80 eV, against a bar of 0.40 and 1.71 for predicting no change", "least_change_taken_as_resolved": "0.8 eV"}}, "failed": {"a barrier's change between two metals on one substrate": "an error of 0.44 eV, against a bar of 0.40 and 0.38 for predicting no change", "work of separation": "an error in a change of 1.04 J/m², against a bar of 0.45 and 0.54 for predicting no change"}}, "known_limit": "Against measurements of liquid metals on crystals with a gap, this method's works of separation did worse than predicting no change. They are those of ideal, clean faces, and can be many times the measured ones, above all on diamond, SiC and nitrides. Our DFT code often warns that a k-mesh, which is shifted off Γ, lacks the crystal's symmetry. For 107 bulk crystals with that warning, the HSE06 gaps were within 0.1 eV of VASP's. Its effect on the slabs is untested.", "warnings": ["Nothing tests how far the two crystals would react in time, or whether this interface could be grown. Other faces, endings or oxygen contents can give very different values."], "caution": "Some of these results are doubtful; see the notes after them.", "substrate": {"formula": "PbSe", "space_group": "Fm-3m", "lattice_lengths_A": [6.145, 6.145, 6.145], "face": "(111)", "cells_in_the_ending": 2, "outer_planes_before_relaxing": "Pb, Se₂ at 1.8 Å", "on_the_relaxed_bare_face": "each element's outermost atom lies at a depth of 0.0 Å for Pb and 1.3 Å for Se", "hse06_gap_eV": 0.15, "r2scan_rvv10_gap_without_spin_orbit_coupling_eV": 0.57, "spin_orbit_coupling_included": true, "bare_ionisation_energy_eV": 4.08, "bare_electron_affinity_eV": 3.92}, "film": {"formula": "Ga", "space_group": "Cmce", "lattice_lengths_A": [4.465, 7.564, 4.483], "face": "(100)", "cells_in_the_ending": 1, "outer_planes_before_relaxing": "Ga₄, Ga₄ at 2.2 Å", "note": "The lattice lengths are the unstrained crystal's, and the bare levels the strained film's.", "bare_work_function_eV": 4.39}, "fit": "1 cell of Ga(100) on 2 of PbSe(111), with [001] along [1-10], in 32.7 Å² and 52 atoms; the film is strained by −0.5% and −3.1% in the plane and +2.2% along its normal", "values": {"electron_barrier_eV": null, "hole_barrier_eV": null, "work_of_separation_J_per_m2": 0.56, "shortest_distance_across_A": 2.57, "interface_dipole_eV": null}, "standard_errors": {"electron_barrier_eV": null, "hole_barrier_eV": null, "interface_dipole_eV": null}, "definitions": {"electron_barrier_eV": "The substrate's conduction edge less the Fermi level.", "hole_barrier_eV": "The Fermi level less the substrate's valence edge.", "work_of_separation_J_per_m2": "The energy to part the interface into two relaxed slabs, with the film still strained.", "shortest_distance_across_A": "The shortest distance between an atom of the substrate and one of the film.", "interface_dipole_eV": "How far joining raises the film's levels against the substrate's, from where a common vacuum level puts them.", "standard_errors": "Rough allowances for tied endings, a field in a slab, charge in r²SCAN's bands or a semimetal's gap on the k-mesh. They aren't statistical, and leave out the method's own error."}, "search": ["the learned potential PET-MAD, with D3's dispersion, relaxed 32 placings, and has a work of separation of 0.58 J/m² for this one", "PbSe(111) is made neutral by a partly filled outer plane, and ends, before relaxing and in 2 cells of its face, in Pb, Se₂ at 1.8 Å", "Ga ends, before relaxing and in one cell of its face, in Ga₄, Ga₄ at 2.2 Å"], "other_endings": [], "bonding": "shortest distance across 2.57 Å (Ga–Se, the film's atom first); contacts within 1.17 times their covalent radii and 0.7 Å of both atoms' shortest: Ga–Se 3.1 per nm² at 2.57 Å", "structure": {"cell_A": [[-2.173, 3.763, 0.0], [-6.518, -3.763, 0.0], [0.0, 0.0, 51.2]], "symbols": "Pb Se Se Pb Pb Se Se Pb Pb Se Se Pb Pb Se Se Pb Pb Se Se Pb Pb Se Se Pb Pb Se Se Pb Ga Ga Ga Ga Ga Ga Ga Ga Ga Ga Ga Ga Ga Ga Ga Ga Ga Ga Ga Ga Ga Ga Ga Ga", "substrate_atoms": 28, "positions_from_the_learned_potential_A": [[-4.45, 2.45, 6.76], [-4.28, -2.46, 8.25], [-2.26, 1.2, 8.14], [-2.18, 3.75, 10.07], [-4.4, -0.03, 9.93], [-2.12, -1.22, 11.83], [-6.57, -1.28, 11.76], [-4.35, -2.51, 13.57], [-2.17, 1.25, 13.57], [-0.0, -0.0, 15.34], [-4.35, -0.0, 15.34], [-2.17, -1.25, 17.12], [-6.52, -1.25, 17.12], [-4.35, -2.51, 18.89], [-2.17, 1.25, 18.89], [-0.0, -0.0, 20.67], [-4.35, -0.0, 20.67], [-2.17, -1.25, 22.44], [-6.52, -1.25, 22.44], [-4.35, -2.51, 24.21], [-2.17, 1.25, 24.21], [-8.66, 0.02, 25.92], [-4.37, -0.02, 25.89], [-2.11, -1.21, 27.84], [-6.57, -1.27, 27.76], [-4.33, -2.49, 29.44], [-2.17, 1.24, 29.49], [-4.35, 0.06, 30.98], [-7.64, 0.47, 44.44], [-1.26, -0.47, 44.44], [-5.44, -0.77, 44.44], [-3.47, 0.77, 44.44], [-4.33, 2.07, 42.16], [-4.59, -2.05, 42.16], [-1.96, 0.93, 42.17], [-6.95, -0.91, 42.17], [-7.61, 0.28, 39.91], [-1.31, -0.26, 39.9], [-5.31, -0.88, 39.9], [-3.61, 0.9, 39.9], [-4.35, 2.21, 37.66], [-4.55, -2.18, 37.66], [-2.06, 1.03, 37.67], [-6.85, -1.0, 37.68], [-7.58, 0.19, 35.43], [-1.33, -0.15, 35.43], [-5.22, -0.95, 35.42], [-3.68, 0.98, 35.4], [-4.31, 2.35, 33.2], [-4.53, -2.3, 33.19], [-2.08, 1.11, 33.06], [-6.74, -1.04, 33.11]], "relaxed_positions_A": [[-4.45, 2.45, 6.76], [-4.28, -2.46, 8.25], [-2.26, 1.2, 8.14], [-2.18, 3.75, 10.07], [-4.4, -0.03, 9.93], [-2.12, -1.22, 11.83], [-6.57, -1.28, 11.76], [-4.35, -2.51, 13.57], [-2.17, 1.25, 13.57], [0.0, 0.0, 15.34], [-4.35, 0.0, 15.34], [-2.17, -1.25, 17.12], [-6.52, -1.25, 17.12], [-4.35, -2.51, 18.89], [-2.17, 1.25, 18.89], [0.0, 0.0, 20.67], [-4.35, 0.0, 20.67], [-2.17, -1.25, 22.44], [-6.52, -1.25, 22.44], [-4.35, -2.51, 24.21], [-2.17, 1.25, 24.21], [-8.72, 0.0, 25.95], [-4.34, -0.0, 26.04], [-2.18, -1.25, 27.88], [-6.6, -1.28, 27.68], [-4.44, -2.51, 29.4], [-2.15, 1.24, 29.7], [-4.57, -0.05, 30.97], [-7.61, 0.43, 44.5], [-1.24, -0.51, 44.49], [-5.42, -0.81, 44.5], [-3.44, 0.73, 44.49], [-4.3, 2.03, 42.22], [-4.56, -2.09, 42.21], [-1.93, 0.89, 42.22], [-6.93, -0.95, 42.22], [-7.58, 0.24, 39.97], [-1.29, -0.3, 39.96], [-5.28, -0.93, 39.96], [-3.59, 0.86, 39.96], [-4.29, 2.1, 37.64], [-4.53, -2.17, 37.69], [-2.01, 0.93, 37.66], [-6.86, -1.01, 37.71], [-7.54, 0.17, 35.43], [-1.29, -0.19, 35.38], [-5.18, -0.97, 35.4], [-3.57, 0.96, 35.22], [-4.23, 2.53, 33.07], [-4.41, -2.31, 33.19], [-2.02, 1.27, 32.27], [-6.68, -1.07, 33.1]], "largest_force_eV_per_A": 0.058}, "notes_on_the_results": {"warnings": ["PbSe's bare levels, and so the dipole, are those of its partly filled plane, and may be far from a real surface's. So may the line-up, where the crystals hardly bond.", "Spin–orbit coupling may close or invert PbSe's gap, so its edges may be out by a few tenths of an eV.", "The comparison with measurements had no search of the whole zone, and took every spin–orbit shift from r²SCAN, so it doesn't test how the edges of PbSe are found here."], "why_null": "Values of electron_barrier_eV, hole_barrier_eV and interface_dipole_eV that aren't known to be sound are left out."}, "run_times": ["structure search with the learned potential PET-MAD and D3 (52 atoms): 104 s on 16 vCPUs (AMD EPYC).", "r²SCAN+rVV10 potentials and edges of a bulk crystal in our DFT code (2 atoms): 4 s on 16 vCPUs (AMD EPYC).", "HSE06 band edges of a bulk crystal in our DFT code (2 atoms): 6 s on 16 vCPUs (AMD EPYC).", "r²SCAN+rVV10 relaxation of a slab in our DFT code, 3 runs (24 to 52 atoms): 37 to 244 s each on 16 vCPUs (Intel Xeon).", "r²SCAN+rVV10 single point of a slab in our DFT code, 3 runs (24 to 52 atoms): 41 to 125 s each on 16 vCPUs (Intel Xeon).", "HSE06 band edges of PbSe, at listed points and over the zone, in our DFT code (2 atoms): 9 s on 16 vCPUs (Intel Xeon).", "HSE06 band edges of PbSe over the zone, without and with spin–orbit coupling, each started from r²SCAN, in our DFT code (2 atoms): 41 s on 16 vCPUs (Intel Xeon)."]}